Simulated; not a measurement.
{"material": "amorphous As₃₀Ge₁₉S₃₆.₂Se₁₄.₈", "family": "chalcogenide glasses", "design": {"Ge": 19, "As": 30, "Sb": 0, "Si": 0, "Ga": 0, "chalcogens": {"S": 71, "Se": 29}}, "nominal_atomic_percent": {"As": 30, "Ge": 19, "S": 36.21, "Se": 14.79}, "method": "One small cell of this glass, which a learned potential quenched from the melt. r²SCAN-D3 in the DFT code relaxed the atoms without spin, in a cell whose volume the potential had set, and HSE06 was run on the result. A gap lies between a cell's highest filled and lowest empty levels at Γ. The gap without tail states leaves about four orbitals per hundred atoms out of each band. The formation energy is from the elements' crystals, with no correction. The quench is many orders of magnitude faster than any real melt's, and the glass has no hydrogen or pores, so a deposited film may be denser or lighter. This composition may crystallise or unmix when it is really melted. In tests r²SCAN-D3 lowered the potential's resting cells by 20 to 75 meV/atom, so the potential's structures are approximate.", "check_against_measurements": "None of these values has been checked against measurements.", "atoms_in_the_cell": {"As": 24, "Ge": 16, "S": 29, "Se": 12}, "shows_crystalline_order": false, "formation_energy_ev_per_atom": -0.129, "r2scan_gap_ev": 0.968, "r2scan_gap_without_tail_states_ev": 2.054, "hse06_gap_ev": 1.353, "hse06_gap_without_tail_states_ev": 2.578, "relaxation": {"converged": true, "steps": 17, "energy_change_ev": -1.324, "largest_force_left_ev_per_angstrom": 0.059}, "structure_from_the_learned_potential": {"cubic_cell_side_angstrom": 13.218, "positions_angstrom": {"As": [[1.338, 4.132, 5.395], [12.16, 3.504, 0.783], [0.983, 2.226, 0.323], [12.491, 5.278, 4.514], [1.817, 4.289, 11.838], [9.339, 12.392, 2.431], [2.549, 10.198, 7.014], [3.221, 6.327, 3.107], [3.003, 5.213, 9.675], [1.855, 9.249, 1.857], [4.783, 6.514, 10.796], [10.462, 7.971, 2.574], [2.964, 12.341, 9.835], [1.873, 2.237, 3.821], [10.543, 2.623, 2.465], [6.476, 3.417, 1.049], [3.966, 10.555, 2.221], [3.191, 2.868, 10.319], [4.636, 7.335, 1.185], [8.797, 6.576, 10.994], [7.528, 5.169, 7.579], [0.54, 11.37, 2.358], [9.764, 4.723, 12.344], [13.123, 2.472, 6.574]], "Ge": [[8.299, 12.086, 4.69], [7.945, 3.055, 12.274], [10.842, 10.404, 2.381], [4.943, 0.186, 3.924], [9.626, 0.863, 10.199], [8.198, 8.906, 6.511], [9.106, 11.959, 8.242], [12.851, 2.363, 10.235], [11.04, 7.426, 7.876], [8.448, 7.281, 1.298], [12.931, 5.397, 2.103], [0.088, 8.884, 9.263], [5.847, 0.452, 1.652], [6.848, 5.386, 9.99], [3.116, 9.903, 10.34], [4.915, 11.721, 12.493]], "S": [[6.689, 3.189, 10.449], [12.106, 7.294, 1.189], [1.28, 8.883, 11.157], [13.019, 4.501, 10.88], [4.774, 2.058, 0.463], [9.078, 5.12, 1.258], [10.839, 2.481, 9.278], [10.66, 12.137, 9.867], [6.75, 11.967, 0.47], [7.542, 1.83, 2.284], [1.895, 5.316, 1.611], [12.432, 10.609, 4.008], [4.876, 5.583, 12.888], [10.357, 8.531, 6.051], [7.916, 0.554, 8.802], [7.938, 8.047, 12.493], [3.228, 12.106, 0.698], [4.029, 2.168, 4.518], [9.06, 1.1, 12.334], [3.543, 8.753, 8.473], [4.805, 9.617, 11.788], [11.298, 3.352, 4.511], [11.104, 8.732, 9.695], [3.452, 11.715, 4.112], [12.255, 10.944, 0.705], [4.949, 13.059, 10.734], [11.145, 0.489, 2.876], [1.931, 8.103, 3.78], [6.638, 0.191, 5.44]], "Se": [[0.465, 10.902, 8.067], [13.121, 0.781, 11.975], [7.699, 10.087, 8.485], [7.35, 9.928, 4.535], [6.634, 7.117, 6.567], [10.171, 12.3, 6.163], [9.935, 5.344, 7.994], [6.51, 7.182, 2.653], [0.836, 0.66, 5.335], [1.426, 2.047, 8.674], [0.182, 7.064, 7.732], [3.833, 12.154, 7.595]]}}, "structure_relaxed_by_dft": {"cubic_cell_side_angstrom": 13.218, "positions_angstrom": {"As": [[1.687, 4.295, 5.33], [12.052, 3.361, 0.885], [0.839, 2.037, 0.467], [12.831, 5.411, 4.453], [1.999, 3.967, 11.688], [9.466, 12.493, 2.541], [2.408, 10.243, 6.985], [3.065, 6.15, 2.688], [2.845, 5.279, 9.561], [1.976, 9.309, 1.765], [4.608, 6.446, 10.747], [10.336, 7.961, 2.847], [2.862, 12.341, 9.848], [2.196, 2.416, 3.738], [10.613, 2.631, 2.771], [6.598, 3.517, 1.015], [3.971, 10.67, 2.15], [3.217, 2.861, 9.782], [4.72, 7.18, 1.037], [8.665, 6.878, 11.112], [7.644, 5.147, 7.749], [0.503, 11.302, 2.315], [9.813, 4.984, 12.232], [0.071, 2.782, 6.492]], "Ge": [[8.38, 12.031, 4.711], [8.017, 3.257, 12.165], [10.853, 10.396, 2.576], [5.041, 0.208, 3.854], [9.497, 0.766, 10.217], [8.186, 8.837, 6.499], [8.851, 11.875, 8.322], [12.761, 2.189, 10.275], [11.009, 7.415, 8.185], [8.369, 7.261, 1.484], [12.877, 5.415, 1.978], [0.088, 8.88, 9.418], [5.981, 0.549, 1.584], [6.801, 5.606, 10.035], [3.147, 9.892, 10.308], [4.942, 11.703, 12.415]], "S": [[6.801, 3.353, 10.312], [11.928, 7.391, 1.333], [1.36, 8.883, 11.242], [13.144, 4.276, 10.867], [4.908, 2.055, 0.374], [9.136, 5.17, 1.17], [10.866, 2.147, 9.106], [10.268, 11.899, 10.071], [6.766, 11.979, 0.422], [7.674, 1.851, 2.21], [1.641, 5.754, 0.985], [12.541, 10.52, 4.083], [4.841, 5.409, 12.803], [10.392, 8.555, 6.384], [7.774, 0.552, 8.814], [7.747, 8.138, 12.754], [3.198, 12.129, 0.548], [4.259, 2.158, 4.653], [9.015, 1.238, 12.312], [3.418, 8.761, 8.384], [4.853, 9.58, 11.718], [11.183, 3.877, 4.624], [11.179, 8.64, 10.063], [3.406, 11.879, 4.003], [12.118, 10.833, 0.768], [4.9, 13.017, 10.667], [11.229, 0.48, 3.302], [2.212, 8.029, 3.624], [6.67, 0.084, 5.407]], "Se": [[0.413, 10.912, 8.233], [13.004, 0.656, 12.051], [7.397, 10.004, 8.388], [7.597, 9.786, 4.409], [6.991, 6.835, 6.209], [10.087, 12.217, 6.339], [9.987, 5.298, 8.432], [6.382, 6.81, 2.741], [0.792, 0.99, 5.112], [1.343, 1.891, 8.552], [0.119, 7.079, 7.845], [3.653, 12.195, 7.572]]}}, "run_times": ["a learned potential's quench at 0.5 K/ps in LAMMPS, 4 melts to a run, 4 runs (399 to 400 atoms): 4,673 to 6,244 s each on 4 vCPUs (AMD EPYC, Intel Xeon).", "a learned potential's quench of 6 small cells in LAMMPS (80 atoms): 325 s on 4 vCPUs (AMD EPYC).", "r²SCAN-D3 relaxation, 6 runs (79 to 81 atoms): 77 to 177 s each on 16 vCPUs (AMD EPYC, Intel Xeon).", "r²SCAN-D3 single point, 6 runs (79 to 81 atoms): 8 to 22 s each on 16 vCPUs (AMD EPYC, Intel Xeon).", "HSE06 single point, 6 runs (79 to 81 atoms): 23 to 53 s each on 16 vCPUs (AMD EPYC, Intel Xeon)."]}